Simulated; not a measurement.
{"formula": "Fr2TaAt6", "space_group": "I4/mmm", "property": "altermagnetism and spin splitting", "method": {"name": "r²SCAN+rVV10", "program": "dft", "known_error": "Its classing of a given order agreed with a second analysis for all 137 antiferromagnets in our tests, so it is as sure as the calculated order and structure."}, "notes": ["These values belong to the calculated collinear order, which may well not be the real one, and another order would have others.", "In the calculated order, spins are opposed in all of the Ta–Ta pairs at 8.30 Å and in none at 8.53 Å. The real crystal's pattern can be another.", "The values leave out spin–orbit coupling.", "The remaining notes are on the crystal's structure and ground state.", "Nearly all the compounds of At and Fr from which the hull is built are copies of like elements' compounds, so a missing competing phase is likelier than usual.", "Spin–orbit coupling, left out unless a result names it, is strong in At. In our r²SCAN tests it raised four astatides' formation energies by 0.2 eV per At atom, lowered KAtF₄'s by as much, and narrowed the astatides' gaps by up to 0.9 eV.", "The ground state's band edges weren't searched for again with spin–orbit coupling, so its gap with that may be too wide. The ground state's two gaps alone don't show whether spin–orbit coupling has inverted the bands.", "The magnetic orders were compared without spin–orbit coupling, which is strong on Ta, and can change which is lowest.", "r²SCAN+rVV10 can choose the wrong magnetic order, or give one to a crystal that really has none."], "caution": "The crystal's structure or ground state is in some doubt; see the notes after the results.", "values": {"is_altermagnet": false, "largest_spin_moment_within_a_sphere_μB": 0.72}, "structure": {"cell": {"a": 8.529, "c": 11.408}, "sites": [["Fr", "4d", 0, 0.5, 0.25], ["Ta", "2a", 0, 0, 0], ["At", "4e", 0, 0, 0.2513], ["At", "8h", 0.2418, 0.2418, 0]], "relaxed_in": "r²SCAN+rVV10", "starting_structure": "a guess, made by putting other elements into another crystal's structure, with its cell estimated from like compounds, by learned potentials and a fit to DFT's volumes"}, "ground_state": {"method": "r²SCAN+rVV10", "program": "dft", "energy_above_hull_meV_per_atom": 0, "magnetic_order": "antiferromagnetic", "kind_of_order_is_decided_in_this_method": false}, "notes_on_the_results": {"notes": ["It isn't an altermagnet, since a translation takes one spin's atoms to the other's, which makes the two spins' bands the same at every k-point. None of the orders that were searched is one.", "The remaining notes are on the crystal's structure and ground state.", "The crystal's relaxation began in space group Fm-3m with 9 atoms in the primitive cell, and didn't keep that symmetry.", "The magnetic order is undecided, since the lowest states are too close to rank with confidence.", "Calculated moments can open a gap as narrow as this crystal's in one that is really a metal, as r²SCAN's do in TaSe₂, though a real gap may also be wider."]}}